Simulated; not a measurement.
{"series": "Thermal ALD on Ru(0001) from Ru(C6H6)(tmm)", "what_changes": "the co-reactant", "about": "These values are gathered from the members' own records, and the series may have further members that aren't given here. A pair of members is compared in the methods that have both. The methods disagree on it if two put it in opposite orders, each by more than any stated margin, and it's otherwise too close to tell if one is within that margin. Signs are counted likewise. A percentage is null where the mean size is within the margin. Agreement between methods doesn't show that they're right.", "quantities": [{"quantity": "the lowest temperature at which the film grows, limited or not, in K", "methods_and_checks": ["Our own mean-field simulations of thermal ALD on one face of the film, every 25 °C from 50 to 650 °C, with rate constants from plane-wave DFT: rev-vdW-DF2's structures and vibrations, and each functional's single points. Doses are 10 Pa of the precursor for 2 s and 100 Pa of each co-reactant for 10 s. optB88-vdW is close kin to rev-vdW-DF2, and RPBE has no dispersion, which can give a molecule a false barrier to landing. The model has only the film's own surface and buries free carbon only where a quantity says so, so it can miss the decomposition that ends a real window. It assumes that by-products never return, so that an uphill cycle can run, that a dose of Si or B limits itself, and that just one layer of a compound film can react in a cycle, and mixes freely. It also assumes that H and a co-reactant's own species don't crowd the precursor's, though in DFT's layers they do. Many windows rest on that, so a note gives rev-vdW-DF2's value with shared crowding where it differs. Each cycle has its own list of steps, whose choice can change a carbon-bearing precursor's growth hundreds of times, and decide whether there is any. A full layer can jam, since a step's products need their whole size in it, which can give a false lack of growth. Growth can be very sensitive to those sizes: making one residue 7% smaller cut one cycle's a hundredfold, and giving fragments that differ only in H their own sizes, in place of one, moved some onsets by over 200 K, in several functionals alike. Growth counts as the film's where it's near its composition, the precursor doesn't go on depositing with its residues, and no one foreign solid stays favoured, with over one atom a nm² of its foreign elements on the face, through all the doses (in unlimited growth, the precursor's) of the last cycle, or of most of the last ones where they swing. One usually is after some dose, so a real film may be impure. Growth doesn't count as self-limited where a longer dose of the precursor, or of a co-reactant with Al or Zn, was found to raise the deposit steeply, to several layers. All four functionals put every checked deposition from a halide, a carbonyl or RuO4 too far uphill, by about half of its enthalpy's mean size, so a lack of growth, or etching, may be false even where they agree. This model missed our pass mark against published processes (70% of each outcome right, and temperatures within 50 K, better than guessing their median and 75% in order). So did an earlier version, whose cases guided its changes. It ran at its own doses, on flat faces, and is fitted to no case, but wasn't built blind to any. Growth counted, self-limited or not, at any temperature that the paper tried, unless one foreign solid stayed favoured. The figures are rev-vdW-DF2's. Its new cases are too few for a pass. Of 6 processes that grew the metal, it grew it in 3, but all of those are just old cases with one more dose. In 6 that grew an oxide or a nitride, it grew no metal, but nothing else either. For 7 precursors, its temperatures of decomposition were a mean 219 K from the published ones (42% of the absolute temperature; +162 K with its sign), or 120 K (23%; +40 K) if their carbon can become graphite, against 85 K for guessing their median. Many of the published ones are only upper bounds, and one is disputed. On the old cases, which are no test of the changes, it grew the metal in 19 of the 24 that did (RPBE in 4, and rev-vdW-DF2 in 2 if every adsorbate crowds every other), and wrongly in 3 of the 11 that didn't. It was off by 78 K (16%; +58 K) in 18 lowest reported temperatures of growth, against 47 K for guessing, and by 267 K (50%; +255 K) in 8 of decomposition, or 126 K (24%; +37 K) with graphite, against 86 K. Temperatures outside 50 to 650 °C count as those ends, and without graphite 9 of the 15 precursors didn't decompose below 650 °C. Most of the processes that grew the metal burn the ligands of Ru, Rh or Ir, and none confirms the model's growth from a chloride, or of a silicide or an aluminide. The model also missed our pass mark on published processes for Co, Cu, Ni, Pt, W and four nitrides, with no silicide or aluminide among them. They were listed beforehand, but the model was then changed after runs on closely related cycles, and a few weren't calculated. In rev-vdW-DF2 it grew the metal in 13 of 15 that did (7 if every adsorbate crowds every other, and 4 in RPBE), though two of those were only a Cu precursor's own decomposition. The count stayed at 13 until more of nitrogen's steps were added, which made it 14, but that came after these results had been seen, so the gain is no test. It grew the metal in just 2 of 12 more that had been set aside as poorer tests. It grew a conducting nitride in 2 of 10 that did, and only from 450 °C. Of 28 that gave an oxide, another nitride or nothing, it wrongly grew the conductor in 11 (4 with that crowding), and nothing in 14. With O₂ or O₃ as the only co-reactant, all 12 processes of Co, Cu, Ni and W really gave oxides, but it gave the metal in 7. It was off by a mean 122 K (23% of the absolute temperature; +89 K with its sign) in 11 lowest reported temperatures of growth, most of all on the nitrides, against 79 K for guessing their median. In 11 temperatures of decomposition, many only bounds and none on Cu or Ni, it was off by 264 K (51%; +264 K), or 135 K (26%; +84 K) with graphite, against 66 K. Those figures count as 650 °C the 2 that didn't grow below that, and the 7 that didn't decompose (1 with graphite)."], "members": [{"member": "(CH3)2NNH2", "note": "None up to 923 K in rev-vdW-DF2, r²SCAN+rVV10, optB88-vdW and RPBE. With shared crowding, 773 K. The cycles already deposit from 648 K in rev-vdW-DF2 (solid C), 723 K in r²SCAN+rVV10 (solid C) and 573 K in optB88-vdW (solid C), and only the favouring of that solid keeps this from counting. How much of it would form wasn't calculated. The precursor's carbon has no sink in the model's main runs, so any that stays shuts the face, and limits the growth by assumption. A lack of deposition by the precursor alone, or a window's upper end, is therefore no sign that it's stable. In the other limit, if its carbon can also become graphite with no barrier, which may be too easy, the precursor alone first goes on depositing at 275 °C in rev-vdW-DF2. Only bare C atoms and chains become graphite, so any other fragments can jam the face, and delay that by over 100 K. At 300 °C in optB88-vdW the cycles don't settle, but swing, and their mean is given. Such swings need the model's uniform layer, and may not be real."}, {"member": "(CH3)3CNH2", "note": "None up to 923 K in rev-vdW-DF2, r²SCAN+rVV10, optB88-vdW and RPBE. The precursor's carbon has no sink in the model's main runs, so any that stays shuts the face, and limits the growth by assumption. A lack of deposition by the precursor alone, or a window's upper end, is therefore no sign that it's stable. In the other limit, if its carbon can also become graphite with no barrier, which may be too easy, the precursor alone first goes on depositing at 275 °C in rev-vdW-DF2. Only bare C atoms and chains become graphite, so any other fragments can jam the face, and delay that by over 100 K."}, {"member": "CH3CH(CH3)OH", "note": "None up to 923 K in rev-vdW-DF2, r²SCAN+rVV10, optB88-vdW and RPBE. The precursor's carbon has no sink in the model's main runs, so any that stays shuts the face, and limits the growth by assumption. A lack of deposition by the precursor alone, or a window's upper end, is therefore no sign that it's stable. In the other limit, if its carbon can also become graphite with no barrier, which may be too easy, the precursor alone first goes on depositing at 275 °C in rev-vdW-DF2. Only bare C atoms and chains become graphite, so any other fragments can jam the face, and delay that by over 100 K."}, {"member": "CH3CH2I and then H2", "note": "None up to 923 K in rev-vdW-DF2, optB88-vdW and RPBE. The cycles already deposit from 423 K in rev-vdW-DF2 (solid C), 523 K in r²SCAN+rVV10 (solid C) and 423 K in optB88-vdW (solid C), and only the favouring of that solid keeps this from counting. How much of it would form wasn't calculated. The precursor's carbon has no sink in the model's main runs, so any that stays shuts the face, and limits the growth by assumption. A lack of deposition by the precursor alone, or a window's upper end, is therefore no sign that it's stable. In the other limit, if its carbon can also become graphite with no barrier, which may be too easy, the precursor alone first goes on depositing at 275 °C in rev-vdW-DF2. Only bare C atoms and chains become graphite, so any other fragments can jam the face, and delay that by over 100 K. ", "r²SCAN+rVV10": 598.0}, {"member": "CH3CH2OH", "note": "None up to 923 K in rev-vdW-DF2, r²SCAN+rVV10, optB88-vdW and RPBE. The precursor's carbon has no sink in the model's main runs, so any that stays shuts the face, and limits the growth by assumption. A lack of deposition by the precursor alone, or a window's upper end, is therefore no sign that it's stable. In the other limit, if its carbon can also become graphite with no barrier, which may be too easy, the precursor alone first goes on depositing at 275 °C in rev-vdW-DF2. Only bare C atoms and chains become graphite, so any other fragments can jam the face, and delay that by over 100 K."}, {"member": "CH3OH", "note": "None up to 923 K in rev-vdW-DF2, r²SCAN+rVV10, optB88-vdW and RPBE. The precursor's carbon has no sink in the model's main runs, so any that stays shuts the face, and limits the growth by assumption. A lack of deposition by the precursor alone, or a window's upper end, is therefore no sign that it's stable. In the other limit, if its carbon can also become graphite with no barrier, which may be too easy, the precursor alone first goes on depositing at 275 °C in rev-vdW-DF2. Only bare C atoms and chains become graphite, so any other fragments can jam the face, and delay that by over 100 K."}, {"member": "H2", "note": "None up to 923 K in rev-vdW-DF2, optB88-vdW and RPBE. The cycles already deposit from 498 K in rev-vdW-DF2 (solid C), 523 K in r²SCAN+rVV10 (solid C) and 423 K in optB88-vdW (solid C), and only the favouring of that solid keeps this from counting. How much of it would form wasn't calculated. The precursor's carbon has no sink in the model's main runs, so any that stays shuts the face, and limits the growth by assumption. A lack of deposition by the precursor alone, or a window's upper end, is therefore no sign that it's stable. In the other limit, if its carbon can also become graphite with no barrier, which may be too easy, the precursor alone first goes on depositing at 275 °C in rev-vdW-DF2. Only bare C atoms and chains become graphite, so any other fragments can jam the face, and delay that by over 100 K.", "r²SCAN+rVV10": 598.0}, {"member": "H2O", "note": "None up to 923 K in RPBE. With shared crowding, none. The cycles already deposit from 523 K in rev-vdW-DF2 (solid C), 548 K in r²SCAN+rVV10 (solid C) and 548 K in optB88-vdW (solid C), and only the favouring of that solid keeps this from counting. How much of it would form wasn't calculated. At 350 °C rev-vdW-DF2 favours solid C after Ru(C6H6)(tmm), by 0.70 eV an atom; and RuO2 after H2O, by 0.19 eV an atom. The model keeps such atoms on top, for another dose to remove, so a real film may be less pure, or that solid. The precursor's carbon has no sink in the model's main runs, so any that stays shuts the face, and limits the growth by assumption. A lack of deposition by the precursor alone, or a window's upper end, is therefore no sign that it's stable. In the other limit, if its carbon can also become graphite with no barrier, which may be too easy, the precursor alone first goes on depositing at 275 °C in rev-vdW-DF2. Only bare C atoms and chains become graphite, so any other fragments can jam the face, and delay that by over 100 K.", "rev-vdW-DF2": 573.0, "r²SCAN+rVV10": 598.0, "optB88-vdW": 573.0}, {"member": "HCHO", "note": "None up to 923 K in rev-vdW-DF2, r²SCAN+rVV10, optB88-vdW and RPBE. The cycles already deposit from 723 K in rev-vdW-DF2 (solid C), 798 K in r²SCAN+rVV10 (solid C) and 748 K in optB88-vdW (solid C), and only the favouring of that solid keeps this from counting. How much of it would form wasn't calculated. The precursor's carbon has no sink in the model's main runs, so any that stays shuts the face, and limits the growth by assumption. A lack of deposition by the precursor alone, or a window's upper end, is therefore no sign that it's stable. In the other limit, if its carbon can also become graphite with no barrier, which may be too easy, the precursor alone first goes on depositing at 275 °C in rev-vdW-DF2. Only bare C atoms and chains become graphite, so any other fragments can jam the face, and delay that by over 100 K."}, {"member": "HCOOH", "note": "None up to 923 K in RPBE. With shared crowding, 848 K. The cycles already deposit from 573 K in rev-vdW-DF2 (solid C), 598 K in r²SCAN+rVV10 (solid C) and 573 K in optB88-vdW (solid C), and only the favouring of that solid keeps this from counting. How much of it would form wasn't calculated. At 400 °C rev-vdW-DF2 favours solid C after Ru(C6H6)(tmm), by 0.89 eV an atom. The model keeps such atoms on top, for another dose to remove, so a real film may be less pure, or that solid. The precursor's carbon has no sink in the model's main runs, so any that stays shuts the face, and limits the growth by assumption. A lack of deposition by the precursor alone, or a window's upper end, is therefore no sign that it's stable. In the other limit, if its carbon can also become graphite with no barrier, which may be too easy, the precursor alone first goes on depositing at 275 °C in rev-vdW-DF2. Only bare C atoms and chains become graphite, so any other fragments can jam the face, and delay that by over 100 K.", "rev-vdW-DF2": 648.0, "r²SCAN+rVV10": 673.0, "optB88-vdW": 648.0}, {"member": "HI and then H2", "note": "None up to 923 K in rev-vdW-DF2, optB88-vdW and RPBE. The cycles already deposit from 423 K in rev-vdW-DF2 (solid C), 523 K in r²SCAN+rVV10 (solid C) and 498 K in optB88-vdW (solid C), and only the favouring of that solid keeps this from counting. How much of it would form wasn't calculated. The precursor's carbon has no sink in the model's main runs, so any that stays shuts the face, and limits the growth by assumption. A lack of deposition by the precursor alone, or a window's upper end, is therefore no sign that it's stable. In the other limit, if its carbon can also become graphite with no barrier, which may be too easy, the precursor alone first goes on depositing at 275 °C in rev-vdW-DF2. Only bare C atoms and chains become graphite, so any other fragments can jam the face, and delay that by over 100 K.", "r²SCAN+rVV10": 573.0}, {"member": "N2H4", "note": "None up to 923 K in RPBE. With shared crowding, 773 K. The cycles already deposit from 598 K in r²SCAN+rVV10 (solid C) and 573 K in optB88-vdW (solid C), and only the favouring of that solid keeps this from counting. How much of it would form wasn't calculated. At 375 °C rev-vdW-DF2 favours solid C after Ru(C6H6)(tmm), by 0.79 eV an atom. The model keeps such atoms on top, for another dose to remove, so a real film may be less pure, or that solid. The precursor's carbon has no sink in the model's main runs, so any that stays shuts the face, and limits the growth by assumption. A lack of deposition by the precursor alone, or a window's upper end, is therefore no sign that it's stable. In the other limit, if its carbon can also become graphite with no barrier, which may be too easy, the precursor alone first goes on depositing at 275 °C in rev-vdW-DF2. Only bare C atoms and chains become graphite, so any other fragments can jam the face, and delay that by over 100 K.", "rev-vdW-DF2": 598.0, "r²SCAN+rVV10": 648.0, "optB88-vdW": 598.0}, {"member": "N2O", "note": "None up to 923 K in RPBE. With shared crowding, none. The cycles already deposit from 523 K in rev-vdW-DF2 (solid C), 548 K in r²SCAN+rVV10 (solid C) and 548 K in optB88-vdW (solid C), and only the favouring of that solid keeps this from counting. How much of it would form wasn't calculated. At 350 °C rev-vdW-DF2 favours solid C after Ru(C6H6)(tmm), by 0.69 eV an atom; and RuO2 after N2O, by 0.03 eV an atom. The model keeps such atoms on top, for another dose to remove, so a real film may be less pure, or that solid. The precursor's carbon has no sink in the model's main runs, so any that stays shuts the face, and limits the growth by assumption. A lack of deposition by the precursor alone, or a window's upper end, is therefore no sign that it's stable. In the other limit, if its carbon can also become graphite with no barrier, which may be too easy, the precursor alone first goes on depositing at 275 °C in rev-vdW-DF2. Only bare C atoms and chains become graphite, so any other fragments can jam the face, and delay that by over 100 K.", "rev-vdW-DF2": 573.0, "r²SCAN+rVV10": 623.0, "optB88-vdW": 598.0}, {"member": "NH3", "note": "None up to 923 K in RPBE. With shared crowding, none. The cycles already deposit from 648 K in rev-vdW-DF2 (solid C), 673 K in r²SCAN+rVV10 (solid C) and 623 K in optB88-vdW (solid C), and only the favouring of that solid keeps this from counting. How much of it would form wasn't calculated. At 400 °C rev-vdW-DF2 favours solid C after Ru(C6H6)(tmm), by 0.88 eV an atom. The model keeps such atoms on top, for another dose to remove, so a real film may be less pure, or that solid. The precursor's carbon has no sink in the model's main runs, so any that stays shuts the face, and limits the growth by assumption. A lack of deposition by the precursor alone, or a window's upper end, is therefore no sign that it's stable. In the other limit, if its carbon can also become graphite with no barrier, which may be too easy, the precursor alone first goes on depositing at 275 °C in rev-vdW-DF2. Only bare C atoms and chains become graphite, so any other fragments can jam the face, and delay that by over 100 K.", "rev-vdW-DF2": 673.0, "r²SCAN+rVV10": 723.0, "optB88-vdW": 673.0}, {"member": "NH3 and then H2", "note": "None up to 923 K in RPBE. With shared crowding, none. The cycles already deposit from 498 K in rev-vdW-DF2 (solid C), 523 K in r²SCAN+rVV10 (solid C) and 423 K in optB88-vdW (solid C), and only the favouring of that solid keeps this from counting. How much of it would form wasn't calculated. At 400 °C rev-vdW-DF2 favours solid C after Ru(C6H6)(tmm), by 0.90 eV an atom. The model keeps such atoms on top, for another dose to remove, so a real film may be less pure, or that solid. The precursor's carbon has no sink in the model's main runs, so any that stays shuts the face, and limits the growth by assumption. A lack of deposition by the precursor alone, or a window's upper end, is therefore no sign that it's stable. In the other limit, if its carbon can also become graphite with no barrier, which may be too easy, the precursor alone first goes on depositing at 275 °C in rev-vdW-DF2. Only bare C atoms and chains become graphite, so any other fragments can jam the face, and delay that by over 100 K. ", "rev-vdW-DF2": 673.0, "r²SCAN+rVV10": 573.0, "optB88-vdW": 673.0}, {"member": "O2", "note": "None up to 923 K in RPBE. With shared crowding, none. The cycles already deposit from 573 K in r²SCAN+rVV10 (solid RuO2) and 523 K in optB88-vdW (solid RuO2), and only the favouring of that solid keeps this from counting. How much of it would form wasn't calculated. At 325 °C rev-vdW-DF2 favours solid C after Ru(C6H6)(tmm), by 0.70 eV an atom; and RuO2 after O2, by 0.66 eV an atom. The model keeps such atoms on top, for another dose to remove, so a real film may be less pure, or that solid. The precursor's carbon has no sink in the model's main runs, so any that stays shuts the face, and limits the growth by assumption. A lack of deposition by the precursor alone, or a window's upper end, is therefore no sign that it's stable. In the other limit, if its carbon can also become graphite with no barrier, which may be too easy, the precursor alone first goes on depositing at 275 °C in rev-vdW-DF2. Only bare C atoms and chains become graphite, so any other fragments can jam the face, and delay that by over 100 K. RuO2 leaves as fast as its vapour pressure in the model allows at 500 °C in RPBE. That rate is an upper bound, and the pressure can be several powers of ten off, so any etching, onset or end of growth there is unsure. Up to 400 °C the film is etched as RuO4 in only some functionals (350 to 400 °C in RPBE), so that may be their error.", "rev-vdW-DF2": 523.0, "r²SCAN+rVV10": 623.0, "optB88-vdW": 573.0}, {"member": "O2 and then CH3OH", "note": "None up to 923 K in RPBE. With shared crowding, none. At 275 °C rev-vdW-DF2 favours solid C after Ru(C6H6)(tmm), by 0.62 eV an atom; and RuO2 after O2, by 0.70 eV an atom; and C after CH3OH, by 0.34 eV an atom. The model keeps such atoms on top, for another dose to remove, so a real film may be less pure, or that solid. The precursor's carbon has no sink in the model's main runs, so any that stays shuts the face, and limits the growth by assumption. A lack of deposition by the precursor alone, or a window's upper end, is therefore no sign that it's stable. In the other limit, if its carbon can also become graphite with no barrier, which may be too easy, the precursor alone first goes on depositing at 275 °C in rev-vdW-DF2. Only bare C atoms and chains become graphite, so any other fragments can jam the face, and delay that by over 100 K. RuO2 leaves as fast as its vapour pressure in the model allows at 500 °C in RPBE. That rate is an upper bound, and the pressure can be several powers of ten off, so any etching, onset or end of growth there is unsure. Up to 400 °C the film is etched as RuO4 in only some functionals (325 to 400 °C in RPBE), so that may be their error.", "rev-vdW-DF2": 398.0, "r²SCAN+rVV10": 448.0, "optB88-vdW": 373.0}, {"member": "O2 and then H2", "note": "None up to 923 K in RPBE. With shared crowding, 773 K. At 300 °C rev-vdW-DF2 favours solid C after Ru(C6H6)(tmm), by 0.70 eV an atom; and RuO2 after O2, by 0.68 eV an atom. The model keeps such atoms on top, for another dose to remove, so a real film may be less pure, or that solid. The precursor's carbon has no sink in the model's main runs, so any that stays shuts the face, and limits the growth by assumption. A lack of deposition by the precursor alone, or a window's upper end, is therefore no sign that it's stable. In the other limit, if its carbon can also become graphite with no barrier, which may be too easy, the precursor alone first goes on depositing at 275 °C in rev-vdW-DF2. Only bare C atoms and chains become graphite, so any other fragments can jam the face, and delay that by over 100 K. RuO2 leaves as fast as its vapour pressure in the model allows at 500 °C in RPBE. That rate is an upper bound, and the pressure can be several powers of ten off, so any etching, onset or end of growth there is unsure. Up to 400 °C the film is etched as RuO4 in only some functionals (350 to 400 °C in RPBE), so that may be their error.", "rev-vdW-DF2": 448.0, "r²SCAN+rVV10": 473.0, "optB88-vdW": 448.0}, {"member": "O2 and then NH3", "note": "None up to 923 K in RPBE. With shared crowding, 773 K. The cycles already deposit from 573 K in r²SCAN+rVV10 (solid RuO2) and 523 K in optB88-vdW (solid RuO2), and only the favouring of that solid keeps this from counting. How much of it would form wasn't calculated. At 325 °C rev-vdW-DF2 favours solid C after Ru(C6H6)(tmm), by 0.70 eV an atom; and RuO2 after O2, by 0.66 eV an atom; and RuO2 after NH3, by 0.37 eV an atom. The model keeps such atoms on top, for another dose to remove, so a real film may be less pure, or that solid. The precursor's carbon has no sink in the model's main runs, so any that stays shuts the face, and limits the growth by assumption. A lack of deposition by the precursor alone, or a window's upper end, is therefore no sign that it's stable. In the other limit, if its carbon can also become graphite with no barrier, which may be too easy, the precursor alone first goes on depositing at 275 °C in rev-vdW-DF2. Only bare C atoms and chains become graphite, so any other fragments can jam the face, and delay that by over 100 K. RuO2 leaves as fast as its vapour pressure in the model allows at 500 °C in RPBE. That rate is an upper bound, and the pressure can be several powers of ten off, so any etching, onset or end of growth there is unsure. At 200 °C in optB88-vdW the cycles don't settle, but swing, and their mean is given. Such swings need the model's uniform layer, and may not be real. Up to 400 °C the film is etched as RuO4 in only some functionals (350 to 400 °C in RPBE), so that may be their error.", "rev-vdW-DF2": 523.0, "r²SCAN+rVV10": 623.0, "optB88-vdW": 573.0}, {"member": "O3", "note": "None up to 923 K in RPBE. With shared crowding, none. The cycles already deposit from 573 K in r²SCAN+rVV10 (solid RuO2) and 523 K in optB88-vdW (solid RuO2), and only the favouring of that solid keeps this from counting. How much of it would form wasn't calculated. At 325 °C rev-vdW-DF2 favours solid C after Ru(C6H6)(tmm), by 0.70 eV an atom; and RuO2 after O3, by 0.78 eV an atom. The model keeps such atoms on top, for another dose to remove, so a real film may be less pure, or that solid. The precursor's carbon has no sink in the model's main runs, so any that stays shuts the face, and limits the growth by assumption. A lack of deposition by the precursor alone, or a window's upper end, is therefore no sign that it's stable. In the other limit, if its carbon can also become graphite with no barrier, which may be too easy, the precursor alone first goes on depositing at 275 °C in rev-vdW-DF2. Only bare C atoms and chains become graphite, so any other fragments can jam the face, and delay that by over 100 K. Up to 400 °C the film is etched as RuO4 in only some functionals (350 to 400 °C in RPBE), so that may be their error.", "rev-vdW-DF2": 523.0, "r²SCAN+rVV10": 623.0, "optB88-vdW": 573.0}, {"member": "O3 and then H2", "note": "None up to 923 K in RPBE. With shared crowding, 773 K. At 300 °C rev-vdW-DF2 favours solid C after Ru(C6H6)(tmm), by 0.70 eV an atom; and RuO2 after O3, by 0.80 eV an atom. The model keeps such atoms on top, for another dose to remove, so a real film may be less pure, or that solid. The precursor's carbon has no sink in the model's main runs, so any that stays shuts the face, and limits the growth by assumption. A lack of deposition by the precursor alone, or a window's upper end, is therefore no sign that it's stable. In the other limit, if its carbon can also become graphite with no barrier, which may be too easy, the precursor alone first goes on depositing at 275 °C in rev-vdW-DF2. Only bare C atoms and chains become graphite, so any other fragments can jam the face, and delay that by over 100 K. Up to 400 °C the film is etched as RuO4 in only some functionals (350 to 400 °C in RPBE), so that may be their error.", "rev-vdW-DF2": 448.0, "r²SCAN+rVV10": 473.0, "optB88-vdW": 448.0}, {"member": "chd", "note": "None up to 923 K in rev-vdW-DF2, r²SCAN+rVV10, optB88-vdW and RPBE. The cycles already deposit from 573 K in rev-vdW-DF2 (solid C) and 548 K in r²SCAN+rVV10 (solid C), and only the favouring of that solid keeps this from counting. How much of it would form wasn't calculated. The precursor's carbon has no sink in the model's main runs, so any that stays shuts the face, and limits the growth by assumption. A lack of deposition by the precursor alone, or a window's upper end, is therefore no sign that it's stable. In the other limit, if its carbon can also become graphite with no barrier, which may be too easy, the precursor alone first goes on depositing at 275 °C in rev-vdW-DF2. Only bare C atoms and chains become graphite, so any other fragments can jam the face, and delay that by over 100 K."}], "agreement": {"margin": 25.0, "all methods": {"on_each_member's_sign": {"agree": 12, "disagree": 0}, "on_each_pair's_order": {"agree": 38, "disagree": 5, "too_close_to_tell": 23}}, "rev-vdW-DF2 against r²SCAN+rVV10": {"on_each_member's_sign": {"agree": 12, "disagree": 0}, "on_each_pair's_order": {"agree": 38, "disagree": 5, "too_close_to_tell": 23}, "mean_difference": -41.7, "mean_absolute_difference_as_percent_of_the_mean_size": 9.9, "mean_absolute_difference_in_changes_between_members_as_percent_of_their_mean_size": 56.5}, "optB88-vdW against r²SCAN+rVV10": {"on_each_member's_sign": {"agree": 12, "disagree": 0}, "on_each_pair's_order": {"agree": 38, "disagree": 5, "too_close_to_tell": 23}, "mean_difference": -29.2, "mean_absolute_difference_as_percent_of_the_mean_size": 7.7, "mean_absolute_difference_in_changes_between_members_as_percent_of_their_mean_size": 40.0}}}, {"quantity": "the width of the film's window of self-limited growth up to 400 °C, in K (25 for each temperature in it)", "methods_and_checks": ["Our own mean-field simulations of thermal ALD on one face of the film, every 25 °C from 50 to 650 °C, with rate constants from plane-wave DFT: rev-vdW-DF2's structures and vibrations, and each functional's single points. Doses are 10 Pa of the precursor for 2 s and 100 Pa of each co-reactant for 10 s. optB88-vdW is close kin to rev-vdW-DF2, and RPBE has no dispersion, which can give a molecule a false barrier to landing. The model has only the film's own surface and buries free carbon only where a quantity says so, so it can miss the decomposition that ends a real window. It assumes that by-products never return, so that an uphill cycle can run, that a dose of Si or B limits itself, and that just one layer of a compound film can react in a cycle, and mixes freely. It also assumes that H and a co-reactant's own species don't crowd the precursor's, though in DFT's layers they do. Many windows rest on that, so a note gives rev-vdW-DF2's value with shared crowding where it differs. Each cycle has its own list of steps, whose choice can change a carbon-bearing precursor's growth hundreds of times, and decide whether there is any. A full layer can jam, since a step's products need their whole size in it, which can give a false lack of growth. Growth can be very sensitive to those sizes: making one residue 7% smaller cut one cycle's a hundredfold, and giving fragments that differ only in H their own sizes, in place of one, moved some onsets by over 200 K, in several functionals alike. Growth counts as the film's where it's near its composition, the precursor doesn't go on depositing with its residues, and no one foreign solid stays favoured, with over one atom a nm² of its foreign elements on the face, through all the doses (in unlimited growth, the precursor's) of the last cycle, or of most of the last ones where they swing. One usually is after some dose, so a real film may be impure. Growth doesn't count as self-limited where a longer dose of the precursor, or of a co-reactant with Al or Zn, was found to raise the deposit steeply, to several layers. All four functionals put every checked deposition from a halide, a carbonyl or RuO4 too far uphill, by about half of its enthalpy's mean size, so a lack of growth, or etching, may be false even where they agree. This model missed our pass mark against published processes (70% of each outcome right, and temperatures within 50 K, better than guessing their median and 75% in order). So did an earlier version, whose cases guided its changes. It ran at its own doses, on flat faces, and is fitted to no case, but wasn't built blind to any. Growth counted, self-limited or not, at any temperature that the paper tried, unless one foreign solid stayed favoured. The figures are rev-vdW-DF2's. Its new cases are too few for a pass. Of 6 processes that grew the metal, it grew it in 3, but all of those are just old cases with one more dose. In 6 that grew an oxide or a nitride, it grew no metal, but nothing else either. For 7 precursors, its temperatures of decomposition were a mean 219 K from the published ones (42% of the absolute temperature; +162 K with its sign), or 120 K (23%; +40 K) if their carbon can become graphite, against 85 K for guessing their median. Many of the published ones are only upper bounds, and one is disputed. On the old cases, which are no test of the changes, it grew the metal in 19 of the 24 that did (RPBE in 4, and rev-vdW-DF2 in 2 if every adsorbate crowds every other), and wrongly in 3 of the 11 that didn't. It was off by 78 K (16%; +58 K) in 18 lowest reported temperatures of growth, against 47 K for guessing, and by 267 K (50%; +255 K) in 8 of decomposition, or 126 K (24%; +37 K) with graphite, against 86 K. Temperatures outside 50 to 650 °C count as those ends, and without graphite 9 of the 15 precursors didn't decompose below 650 °C. Most of the processes that grew the metal burn the ligands of Ru, Rh or Ir, and none confirms the model's growth from a chloride, or of a silicide or an aluminide. The model also missed our pass mark on published processes for Co, Cu, Ni, Pt, W and four nitrides, with no silicide or aluminide among them. They were listed beforehand, but the model was then changed after runs on closely related cycles, and a few weren't calculated. In rev-vdW-DF2 it grew the metal in 13 of 15 that did (7 if every adsorbate crowds every other, and 4 in RPBE), though two of those were only a Cu precursor's own decomposition. The count stayed at 13 until more of nitrogen's steps were added, which made it 14, but that came after these results had been seen, so the gain is no test. It grew the metal in just 2 of 12 more that had been set aside as poorer tests. It grew a conducting nitride in 2 of 10 that did, and only from 450 °C. Of 28 that gave an oxide, another nitride or nothing, it wrongly grew the conductor in 11 (4 with that crowding), and nothing in 14. With O₂ or O₃ as the only co-reactant, all 12 processes of Co, Cu, Ni and W really gave oxides, but it gave the metal in 7. It was off by a mean 122 K (23% of the absolute temperature; +89 K with its sign) in 11 lowest reported temperatures of growth, most of all on the nitrides, against 79 K for guessing their median. In 11 temperatures of decomposition, many only bounds and none on Cu or Ni, it was off by 264 K (51%; +264 K), or 135 K (26%; +84 K) with graphite, against 66 K. Those figures count as 650 °C the 2 that didn't grow below that, and the 7 that didn't decompose (1 with graphite)."], "members": [{"member": "(CH3)2NNH2", "note": "The precursor's carbon has no sink in the model's main runs, so any that stays shuts the face, and limits the growth by assumption. A lack of deposition by the precursor alone, or a window's upper end, is therefore no sign that it's stable. In the other limit, if its carbon can also become graphite with no barrier, which may be too easy, the precursor alone first goes on depositing at 275 °C in rev-vdW-DF2. Only bare C atoms and chains become graphite, so any other fragments can jam the face, and delay that by over 100 K. At 300 °C in optB88-vdW the cycles don't settle, but swing, and their mean is given. Such swings need the model's uniform layer, and may not be real.", "rev-vdW-DF2": 0.0, "r²SCAN+rVV10": 0.0, "optB88-vdW": 0.0, "RPBE": 0.0}, {"member": "(CH3)3CNH2", "note": "The precursor's carbon has no sink in the model's main runs, so any that stays shuts the face, and limits the growth by assumption. A lack of deposition by the precursor alone, or a window's upper end, is therefore no sign that it's stable. In the other limit, if its carbon can also become graphite with no barrier, which may be too easy, the precursor alone first goes on depositing at 275 °C in rev-vdW-DF2. Only bare C atoms and chains become graphite, so any other fragments can jam the face, and delay that by over 100 K.", "rev-vdW-DF2": 0.0, "r²SCAN+rVV10": 0.0, "optB88-vdW": 0.0, "RPBE": 0.0}, {"member": "CH3CH(CH3)OH", "note": "The precursor's carbon has no sink in the model's main runs, so any that stays shuts the face, and limits the growth by assumption. A lack of deposition by the precursor alone, or a window's upper end, is therefore no sign that it's stable. In the other limit, if its carbon can also become graphite with no barrier, which may be too easy, the precursor alone first goes on depositing at 275 °C in rev-vdW-DF2. Only bare C atoms and chains become graphite, so any other fragments can jam the face, and delay that by over 100 K.", "rev-vdW-DF2": 0.0, "r²SCAN+rVV10": 0.0, "optB88-vdW": 0.0, "RPBE": 0.0}, {"member": "CH3CH2I and then H2", "note": "The precursor's carbon has no sink in the model's main runs, so any that stays shuts the face, and limits the growth by assumption. A lack of deposition by the precursor alone, or a window's upper end, is therefore no sign that it's stable. In the other limit, if its carbon can also become graphite with no barrier, which may be too easy, the precursor alone first goes on depositing at 275 °C in rev-vdW-DF2. Only bare C atoms and chains become graphite, so any other fragments can jam the face, and delay that by over 100 K. ", "rev-vdW-DF2": 0.0, "r²SCAN+rVV10": 100.0, "optB88-vdW": 0.0, "RPBE": 0.0}, {"member": "CH3CH2OH", "note": "The precursor's carbon has no sink in the model's main runs, so any that stays shuts the face, and limits the growth by assumption. A lack of deposition by the precursor alone, or a window's upper end, is therefore no sign that it's stable. In the other limit, if its carbon can also become graphite with no barrier, which may be too easy, the precursor alone first goes on depositing at 275 °C in rev-vdW-DF2. Only bare C atoms and chains become graphite, so any other fragments can jam the face, and delay that by over 100 K.", "rev-vdW-DF2": 0.0, "r²SCAN+rVV10": 0.0, "optB88-vdW": 0.0, "RPBE": 0.0}, {"member": "CH3OH", "note": "The precursor's carbon has no sink in the model's main runs, so any that stays shuts the face, and limits the growth by assumption. A lack of deposition by the precursor alone, or a window's upper end, is therefore no sign that it's stable. In the other limit, if its carbon can also become graphite with no barrier, which may be too easy, the precursor alone first goes on depositing at 275 °C in rev-vdW-DF2. Only bare C atoms and chains become graphite, so any other fragments can jam the face, and delay that by over 100 K.", "rev-vdW-DF2": 0.0, "r²SCAN+rVV10": 0.0, "optB88-vdW": 0.0, "RPBE": 0.0}, {"member": "H2", "note": "The precursor's carbon has no sink in the model's main runs, so any that stays shuts the face, and limits the growth by assumption. A lack of deposition by the precursor alone, or a window's upper end, is therefore no sign that it's stable. In the other limit, if its carbon can also become graphite with no barrier, which may be too easy, the precursor alone first goes on depositing at 275 °C in rev-vdW-DF2. Only bare C atoms and chains become graphite, so any other fragments can jam the face, and delay that by over 100 K.", "rev-vdW-DF2": 0.0, "r²SCAN+rVV10": 100.0, "optB88-vdW": 0.0, "RPBE": 0.0}, {"member": "H2O", "note": "With shared crowding, 0 K. The precursor's own deposition leaves 0 K of rev-vdW-DF2's window if its carbon can also become graphite with no barrier. At 350 °C rev-vdW-DF2 favours solid C after Ru(C6H6)(tmm), by 0.70 eV an atom; and RuO2 after H2O, by 0.19 eV an atom. The model keeps such atoms on top, for another dose to remove, so a real film may be less pure, or that solid. The precursor's carbon has no sink in the model's main runs, so any that stays shuts the face, and limits the growth by assumption. A lack of deposition by the precursor alone, or a window's upper end, is therefore no sign that it's stable. In the other limit, if its carbon can also become graphite with no barrier, which may be too easy, the precursor alone first goes on depositing at 275 °C in rev-vdW-DF2. Only bare C atoms and chains become graphite, so any other fragments can jam the face, and delay that by over 100 K.", "rev-vdW-DF2": 125.0, "r²SCAN+rVV10": 100.0, "optB88-vdW": 125.0, "RPBE": 0.0}, {"member": "HCHO", "note": "The precursor's carbon has no sink in the model's main runs, so any that stays shuts the face, and limits the growth by assumption. A lack of deposition by the precursor alone, or a window's upper end, is therefore no sign that it's stable. In the other limit, if its carbon can also become graphite with no barrier, which may be too easy, the precursor alone first goes on depositing at 275 °C in rev-vdW-DF2. Only bare C atoms and chains become graphite, so any other fragments can jam the face, and delay that by over 100 K.", "rev-vdW-DF2": 0.0, "r²SCAN+rVV10": 0.0, "optB88-vdW": 0.0, "RPBE": 0.0}, {"member": "HCOOH", "note": "With shared crowding, 0 K. The precursor's own deposition leaves 0 K of rev-vdW-DF2's window if its carbon can also become graphite with no barrier. At 400 °C rev-vdW-DF2 favours solid C after Ru(C6H6)(tmm), by 0.89 eV an atom. The model keeps such atoms on top, for another dose to remove, so a real film may be less pure, or that solid. The precursor's carbon has no sink in the model's main runs, so any that stays shuts the face, and limits the growth by assumption. A lack of deposition by the precursor alone, or a window's upper end, is therefore no sign that it's stable. In the other limit, if its carbon can also become graphite with no barrier, which may be too easy, the precursor alone first goes on depositing at 275 °C in rev-vdW-DF2. Only bare C atoms and chains become graphite, so any other fragments can jam the face, and delay that by over 100 K.", "rev-vdW-DF2": 50.0, "r²SCAN+rVV10": 25.0, "optB88-vdW": 50.0, "RPBE": 0.0}, {"member": "HI and then H2", "note": "The precursor's carbon has no sink in the model's main runs, so any that stays shuts the face, and limits the growth by assumption. A lack of deposition by the precursor alone, or a window's upper end, is therefore no sign that it's stable. In the other limit, if its carbon can also become graphite with no barrier, which may be too easy, the precursor alone first goes on depositing at 275 °C in rev-vdW-DF2. Only bare C atoms and chains become graphite, so any other fragments can jam the face, and delay that by over 100 K.", "rev-vdW-DF2": 0.0, "r²SCAN+rVV10": 125.0, "optB88-vdW": 0.0, "RPBE": 0.0}, {"member": "N2H4", "note": "With shared crowding, 0 K. The precursor's own deposition leaves 0 K of rev-vdW-DF2's window if its carbon can also become graphite with no barrier. At 375 °C rev-vdW-DF2 favours solid C after Ru(C6H6)(tmm), by 0.79 eV an atom. The model keeps such atoms on top, for another dose to remove, so a real film may be less pure, or that solid. The precursor's carbon has no sink in the model's main runs, so any that stays shuts the face, and limits the growth by assumption. A lack of deposition by the precursor alone, or a window's upper end, is therefore no sign that it's stable. In the other limit, if its carbon can also become graphite with no barrier, which may be too easy, the precursor alone first goes on depositing at 275 °C in rev-vdW-DF2. Only bare C atoms and chains become graphite, so any other fragments can jam the face, and delay that by over 100 K.", "rev-vdW-DF2": 100.0, "r²SCAN+rVV10": 50.0, "optB88-vdW": 100.0, "RPBE": 0.0}, {"member": "N2O", "note": "With shared crowding, 0 K. The precursor's own deposition leaves 0 K of rev-vdW-DF2's window if its carbon can also become graphite with no barrier. At 350 °C rev-vdW-DF2 favours solid C after Ru(C6H6)(tmm), by 0.69 eV an atom; and RuO2 after N2O, by 0.03 eV an atom. The model keeps such atoms on top, for another dose to remove, so a real film may be less pure, or that solid. The precursor's carbon has no sink in the model's main runs, so any that stays shuts the face, and limits the growth by assumption. A lack of deposition by the precursor alone, or a window's upper end, is therefore no sign that it's stable. In the other limit, if its carbon can also become graphite with no barrier, which may be too easy, the precursor alone first goes on depositing at 275 °C in rev-vdW-DF2. Only bare C atoms and chains become graphite, so any other fragments can jam the face, and delay that by over 100 K.", "rev-vdW-DF2": 125.0, "r²SCAN+rVV10": 75.0, "optB88-vdW": 100.0, "RPBE": 0.0}, {"member": "NH3", "note": "With shared crowding, 0 K. The precursor's own deposition leaves 0 K of rev-vdW-DF2's window if its carbon can also become graphite with no barrier. At 400 °C rev-vdW-DF2 favours solid C after Ru(C6H6)(tmm), by 0.88 eV an atom. The model keeps such atoms on top, for another dose to remove, so a real film may be less pure, or that solid. The precursor's carbon has no sink in the model's main runs, so any that stays shuts the face, and limits the growth by assumption. A lack of deposition by the precursor alone, or a window's upper end, is therefore no sign that it's stable. In the other limit, if its carbon can also become graphite with no barrier, which may be too easy, the precursor alone first goes on depositing at 275 °C in rev-vdW-DF2. Only bare C atoms and chains become graphite, so any other fragments can jam the face, and delay that by over 100 K.", "rev-vdW-DF2": 25.0, "r²SCAN+rVV10": 0.0, "optB88-vdW": 25.0, "RPBE": 0.0}, {"member": "NH3 and then H2", "note": "With shared crowding, 0 K. The precursor's own deposition leaves 0 K of rev-vdW-DF2's window if its carbon can also become graphite with no barrier. At 400 °C rev-vdW-DF2 favours solid C after Ru(C6H6)(tmm), by 0.90 eV an atom. The model keeps such atoms on top, for another dose to remove, so a real film may be less pure, or that solid. The precursor's carbon has no sink in the model's main runs, so any that stays shuts the face, and limits the growth by assumption. A lack of deposition by the precursor alone, or a window's upper end, is therefore no sign that it's stable. In the other limit, if its carbon can also become graphite with no barrier, which may be too easy, the precursor alone first goes on depositing at 275 °C in rev-vdW-DF2. Only bare C atoms and chains become graphite, so any other fragments can jam the face, and delay that by over 100 K. ", "rev-vdW-DF2": 25.0, "r²SCAN+rVV10": 125.0, "optB88-vdW": 25.0, "RPBE": 0.0}, {"member": "O2", "note": "With shared crowding, 0 K. The precursor's own deposition leaves 25 K of rev-vdW-DF2's window if its carbon can also become graphite with no barrier. At 325 °C rev-vdW-DF2 favours solid C after Ru(C6H6)(tmm), by 0.70 eV an atom; and RuO2 after O2, by 0.66 eV an atom. The model keeps such atoms on top, for another dose to remove, so a real film may be less pure, or that solid. The precursor's carbon has no sink in the model's main runs, so any that stays shuts the face, and limits the growth by assumption. A lack of deposition by the precursor alone, or a window's upper end, is therefore no sign that it's stable. In the other limit, if its carbon can also become graphite with no barrier, which may be too easy, the precursor alone first goes on depositing at 275 °C in rev-vdW-DF2. Only bare C atoms and chains become graphite, so any other fragments can jam the face, and delay that by over 100 K. RuO2 leaves as fast as its vapour pressure in the model allows at 500 °C in RPBE. That rate is an upper bound, and the pressure can be several powers of ten off, so any etching, onset or end of growth there is unsure. Up to 400 °C the film is etched as RuO4 in only some functionals (350 to 400 °C in RPBE), so that may be their error.", "rev-vdW-DF2": 175.0, "r²SCAN+rVV10": 75.0, "optB88-vdW": 125.0, "RPBE": 0.0}, {"member": "O2 and then CH3OH", "note": "With shared crowding, 0 K. The precursor's own deposition leaves 150 K of rev-vdW-DF2's window if its carbon can also become graphite with no barrier. At 275 °C rev-vdW-DF2 favours solid C after Ru(C6H6)(tmm), by 0.62 eV an atom; and RuO2 after O2, by 0.70 eV an atom; and C after CH3OH, by 0.34 eV an atom. The model keeps such atoms on top, for another dose to remove, so a real film may be less pure, or that solid. The precursor's carbon has no sink in the model's main runs, so any that stays shuts the face, and limits the growth by assumption. A lack of deposition by the precursor alone, or a window's upper end, is therefore no sign that it's stable. In the other limit, if its carbon can also become graphite with no barrier, which may be too easy, the precursor alone first goes on depositing at 275 °C in rev-vdW-DF2. Only bare C atoms and chains become graphite, so any other fragments can jam the face, and delay that by over 100 K. RuO2 leaves as fast as its vapour pressure in the model allows at 500 °C in RPBE. That rate is an upper bound, and the pressure can be several powers of ten off, so any etching, onset or end of growth there is unsure. Up to 400 °C the film is etched as RuO4 in only some functionals (325 to 400 °C in RPBE), so that may be their error.", "rev-vdW-DF2": 300.0, "r²SCAN+rVV10": 250.0, "optB88-vdW": 325.0, "RPBE": 0.0}, {"member": "O2 and then H2", "note": "With shared crowding, 0 K. The precursor's own deposition leaves 100 K of rev-vdW-DF2's window if its carbon can also become graphite with no barrier. At 300 °C rev-vdW-DF2 favours solid C after Ru(C6H6)(tmm), by 0.70 eV an atom; and RuO2 after O2, by 0.68 eV an atom. The model keeps such atoms on top, for another dose to remove, so a real film may be less pure, or that solid. The precursor's carbon has no sink in the model's main runs, so any that stays shuts the face, and limits the growth by assumption. A lack of deposition by the precursor alone, or a window's upper end, is therefore no sign that it's stable. In the other limit, if its carbon can also become graphite with no barrier, which may be too easy, the precursor alone first goes on depositing at 275 °C in rev-vdW-DF2. Only bare C atoms and chains become graphite, so any other fragments can jam the face, and delay that by over 100 K. RuO2 leaves as fast as its vapour pressure in the model allows at 500 °C in RPBE. That rate is an upper bound, and the pressure can be several powers of ten off, so any etching, onset or end of growth there is unsure. Up to 400 °C the film is etched as RuO4 in only some functionals (350 to 400 °C in RPBE), so that may be their error.", "rev-vdW-DF2": 250.0, "r²SCAN+rVV10": 225.0, "optB88-vdW": 250.0, "RPBE": 0.0}, {"member": "O2 and then NH3", "note": "With shared crowding, 0 K. The precursor's own deposition leaves 25 K of rev-vdW-DF2's window if its carbon can also become graphite with no barrier. At 325 °C rev-vdW-DF2 favours solid C after Ru(C6H6)(tmm), by 0.70 eV an atom; and RuO2 after O2, by 0.66 eV an atom; and RuO2 after NH3, by 0.37 eV an atom. The model keeps such atoms on top, for another dose to remove, so a real film may be less pure, or that solid. The precursor's carbon has no sink in the model's main runs, so any that stays shuts the face, and limits the growth by assumption. A lack of deposition by the precursor alone, or a window's upper end, is therefore no sign that it's stable. In the other limit, if its carbon can also become graphite with no barrier, which may be too easy, the precursor alone first goes on depositing at 275 °C in rev-vdW-DF2. Only bare C atoms and chains become graphite, so any other fragments can jam the face, and delay that by over 100 K. RuO2 leaves as fast as its vapour pressure in the model allows at 500 °C in RPBE. That rate is an upper bound, and the pressure can be several powers of ten off, so any etching, onset or end of growth there is unsure. At 200 °C in optB88-vdW the cycles don't settle, but swing, and their mean is given. Such swings need the model's uniform layer, and may not be real. Up to 400 °C the film is etched as RuO4 in only some functionals (350 to 400 °C in RPBE), so that may be their error.", "rev-vdW-DF2": 175.0, "r²SCAN+rVV10": 75.0, "optB88-vdW": 125.0, "RPBE": 0.0}, {"member": "O3", "note": "With shared crowding, 0 K. The precursor's own deposition leaves 25 K of rev-vdW-DF2's window if its carbon can also become graphite with no barrier. At 325 °C rev-vdW-DF2 favours solid C after Ru(C6H6)(tmm), by 0.70 eV an atom; and RuO2 after O3, by 0.78 eV an atom. The model keeps such atoms on top, for another dose to remove, so a real film may be less pure, or that solid. The precursor's carbon has no sink in the model's main runs, so any that stays shuts the face, and limits the growth by assumption. A lack of deposition by the precursor alone, or a window's upper end, is therefore no sign that it's stable. In the other limit, if its carbon can also become graphite with no barrier, which may be too easy, the precursor alone first goes on depositing at 275 °C in rev-vdW-DF2. Only bare C atoms and chains become graphite, so any other fragments can jam the face, and delay that by over 100 K. Up to 400 °C the film is etched as RuO4 in only some functionals (350 to 400 °C in RPBE), so that may be their error.", "rev-vdW-DF2": 175.0, "r²SCAN+rVV10": 75.0, "optB88-vdW": 125.0, "RPBE": 0.0}, {"member": "O3 and then H2", "note": "With shared crowding, 0 K. The precursor's own deposition leaves 100 K of rev-vdW-DF2's window if its carbon can also become graphite with no barrier. At 300 °C rev-vdW-DF2 favours solid C after Ru(C6H6)(tmm), by 0.70 eV an atom; and RuO2 after O3, by 0.80 eV an atom. The model keeps such atoms on top, for another dose to remove, so a real film may be less pure, or that solid. The precursor's carbon has no sink in the model's main runs, so any that stays shuts the face, and limits the growth by assumption. A lack of deposition by the precursor alone, or a window's upper end, is therefore no sign that it's stable. In the other limit, if its carbon can also become graphite with no barrier, which may be too easy, the precursor alone first goes on depositing at 275 °C in rev-vdW-DF2. Only bare C atoms and chains become graphite, so any other fragments can jam the face, and delay that by over 100 K. Up to 400 °C the film is etched as RuO4 in only some functionals (350 to 400 °C in RPBE), so that may be their error.", "rev-vdW-DF2": 250.0, "r²SCAN+rVV10": 225.0, "optB88-vdW": 250.0, "RPBE": 0.0}, {"member": "chd", "note": "The precursor's carbon has no sink in the model's main runs, so any that stays shuts the face, and limits the growth by assumption. A lack of deposition by the precursor alone, or a window's upper end, is therefore no sign that it's stable. In the other limit, if its carbon can also become graphite with no barrier, which may be too easy, the precursor alone first goes on depositing at 275 °C in rev-vdW-DF2. Only bare C atoms and chains become graphite, so any other fragments can jam the face, and delay that by over 100 K.", "rev-vdW-DF2": 0.0, "r²SCAN+rVV10": 0.0, "optB88-vdW": 0.0, "RPBE": 0.0}], "agreement": {"margin": 25.0, "all methods but RPBE": {"on_each_member's_sign": {"agree": 9, "disagree": 0, "too_close_to_tell": 13}, "on_each_pair's_order": {"agree": 110, "disagree": 15, "too_close_to_tell": 106}}, "all methods": {"on_each_member's_sign": {"agree": 0, "disagree": 0, "too_close_to_tell": 22}, "on_each_pair's_order": {"agree": 0, "disagree": 15, "too_close_to_tell": 216}}, "r²SCAN+rVV10 against rev-vdW-DF2": {"on_each_member's_sign": {"agree": 9, "disagree": 0, "too_close_to_tell": 13}, "on_each_pair's_order": {"agree": 110, "disagree": 15, "too_close_to_tell": 106}, "mean_difference": -6.82, "mean_absolute_difference_as_percent_of_the_mean_size": 56.3, "mean_absolute_difference_in_changes_between_members_as_percent_of_their_mean_size": 64.6}, "optB88-vdW against rev-vdW-DF2": {"on_each_member's_sign": {"agree": 10, "disagree": 0, "too_close_to_tell": 12}, "on_each_pair's_order": {"agree": 147, "disagree": 0, "too_close_to_tell": 84}, "mean_difference": -6.82, "mean_absolute_difference_as_percent_of_the_mean_size": 11.3, "mean_absolute_difference_in_changes_between_members_as_percent_of_their_mean_size": 15.1}, "RPBE against rev-vdW-DF2": {"on_each_member's_sign": {"agree": 0, "disagree": 0, "too_close_to_tell": 22}, "on_each_pair's_order": {"agree": 0, "disagree": 0, "too_close_to_tell": 231}, "mean_difference": -80.7, "mean_absolute_difference_as_percent_of_the_mean_size": 100.0, "mean_absolute_difference_in_changes_between_members_as_percent_of_their_mean_size": 100.0}}}]}